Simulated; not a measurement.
{"material": "P-3m1 SnS₂(0001) on P2₁/c Ba₃P₁₄(10-1)", "family": "junctions of semiconductors and insulators", "design": {"substrate": "Ba3P14", "film": "SnS2", "fit": 1}, "method": "One abrupt interface between two stoichiometric slabs in vacuum, at 0 K, with the film strained to the substrate. Indices are on the axes of each space group's standard setting. Each crystal was relaxed beforehand in r²SCAN+rVV10 in VASP. The learned potential PET-MAD ranked its faces and endings, and with D3 chose the arrangement, and but for magnetic metals and some other magnets set the film's thinning and inner displacements and each slab's far face, which DFT holds as they are. r²SCAN+rVV10 in our DFT code (PAW, 480 eV, dipole correction) relaxed up to 6 Å on each side of the interface, and the same atoms of each slab alone, for up to three pairs of endings. The values are those of the pair with the highest work of separation less the cost of its two cuts, which is the potential's less what the bare slabs gain in DFT. Band edges are those of the unstrained bulk crystals in HSE06, plus any spin–orbit shift from r²SCAN in VASP, lined up by the atoms' potentials in each slab's middle, and followed to the interface along any field there.", "check_against_measurements": {"summary": "The valence offsets were compared with published measurements on 103 pairs, whatever face was measured, and the conduction offsets on 40, many of them derived from measured gaps. They were 0.91 and 0.93 eV off (root mean square). Half of the valence offsets were within 0.38 eV, but 19 missed by over 1 eV, and the worst by 3.9 eV. Sorted afterwards, those with a face that is said to be made neutral by a partly filled plane, or with a warning of a field, did no better than predicting no change, and those with a gap of over 6 eV were about 1.2 eV off. The work and the dipole are unchecked. About a fifth of the library was added after this comparison: most of its magnets, ordered alloys and semimetals, every crystal of over 24 atoms, and those with Pr, Nd or a noble gas.", "properties": {"valence offset": {"bar": "missed, with a mean error in a change of 0.92 eV, against a bar of 0.35 and 1.76 for predicting no change", "least_change_taken_as_resolved": "0.95 eV"}, "conduction offset": {"bar": "missed, with a mean error in a change of 0.70 eV, against a bar of 0.35 and 1.42 for predicting no change", "least_change_taken_as_resolved": "0.95 eV"}}}, "warnings": ["Only those faces of Ba₃P₁₄ that have small cells were tried, so it may have one of lower energy.", "Nothing tests how far the two crystals would react in time, or whether this interface could be grown. Other faces, endings or oxygen contents can give very different values."], "caution": "Some of these results are doubtful; see the notes after them.", "substrate": {"formula": "Ba3P14", "space_group": "P2_1/c", "lattice_lengths_A": [6.536, 12.994, 11.892], "face": "(10-1)", "cells_in_the_ending": 1, "outer_planes_before_relaxing": "P, P at 0.4 Å, Ba at 0.8 Å, P₂ at 1.8 Å (the cut goes through a plane of P₅, and leaves it partly filled, with P)", "on_the_relaxed_bare_face": "each element's outermost atom lies at a depth of 0.0 Å for P and 1.2 Å for Ba", "hse06_gap_eV": 2.43, "r2scan_rvv10_gap_without_spin_orbit_coupling_eV": 1.98, "spin_orbit_coupling_included": true, "bare_ionisation_energy_eV": 5.18, "bare_electron_affinity_eV": 2.74}, "film": {"formula": "SnS2", "space_group": "P-3m1", "lattice_lengths_A": [3.664, 3.664, 5.928], "face": "(0001)", "cells_in_the_ending": 1, "outer_planes_before_relaxing": "S, Sn at 1.5 Å, S at 2.9 Å", "on_the_relaxed_bare_face": "each element's outermost atom lies at a depth of 0.0 Å for S and 1.5 Å for Sn", "note": "The lattice lengths are the unstrained crystal's, and the bare levels the strained film's.", "hse06_gap_eV": 2.28, "r2scan_rvv10_gap_without_spin_orbit_coupling_eV": 1.69, "spin_orbit_coupling_included": true, "bare_ionisation_energy_eV": 7.33, "bare_electron_affinity_eV": 5.04}, "fit": "11 cells of SnS₂(0001) on 1 of Ba₃P₁₄(10-1), with [5-4-10] along [101], in 129.8 Å² and 234 atoms; the film is strained by +4.3% and −2.7% in the plane and −0.4% along its normal", "values": {"valence_offset_eV": -1.02, "conduction_offset_eV": -1.17, "work_of_separation_J_per_m2": 0.25, "shortest_distance_across_A": 2.11, "interface_dipole_eV": 1.13, "alignment": "staggered (type II), with the lower conduction edge in SnS₂ and the higher valence edge in Ba₃P₁₄"}, "standard_errors": {}, "definitions": {"valence_offset_eV": "The film's valence edge less the substrate's.", "conduction_offset_eV": "The film's conduction edge less the substrate's.", "work_of_separation_J_per_m2": "The energy to part the interface into two relaxed slabs, with the film still strained.", "shortest_distance_across_A": "The shortest distance between an atom of the substrate and one of the film.", "interface_dipole_eV": "How far joining raises the film's levels against the substrate's, from where a common vacuum level puts them."}, "search": ["the learned potential PET-MAD, with D3's dispersion, relaxed 32 placings, and has a work of separation of 0.33 J/m² for this one", "Ba₃P₁₄ ends, before relaxing and in one cell of its face, in P, P at 0.4 Å, Ba at 0.8 Å, P₂ at 1.8 Å (the cut goes through a plane of P₅, and leaves it partly filled, with P)", "SnS₂ ends, before relaxing and in one cell of its face, in S, Sn at 1.5 Å, S at 2.9 Å"], "other_endings": [], "bonding": "shortest distance across 2.11 Å (S–P, the film's atom first); contacts within 1.17 times their covalent radii and 0.7 Å of both atoms' shortest: S–P 0.8 per nm² at 2.11 Å, S–Ba 2.3 per nm² at 3.17–3.35 Å", "structure": {"cell_A": [[9.986, 0.0, 0.0], [0.0, 12.994, 0.0], [0.0, 0.0, 57.6]], "symbols": "P P Ba P P P P P Ba P P P P P P P Ba Ba P P P P P P P Ba P P P P P P P Ba Ba P P P P P P P Ba P P P P P P P Ba Ba P P P P P P P Ba P P P P P P P Ba Ba P P P P P P P Ba P P P P P P P Ba Ba P P P P P P P Ba P P P P P Ba P P S Sn S S Sn S S Sn S S Sn S S Sn S S Sn S S Sn S S Sn S S Sn S S Sn S S Sn S S Sn S S Sn S S Sn S S Sn S S Sn S S Sn S S Sn S S Sn S S Sn S S Sn S S Sn S S Sn S S Sn S S Sn S S Sn S S Sn S S Sn S S Sn S S Sn S S Sn S S Sn S S Sn S S Sn S S Sn S S Sn S S Sn S S Sn S S Sn S S Sn S S Sn S S Sn S S Sn S S Sn S", "substrate_atoms": 102, "positions_from_the_learned_potential_A": [[2.06, 5.46, 6.86], [2.89, 3.46, 7.24], [9.08, 4.78, 8.08], [4.71, 3.88, 8.39], [1.55, 2.73, 8.83], [2.1, 6.17, 8.88], [8.72, 8.34, 9.06], [6.65, 7.5, 9.28], [9.95, 12.92, 9.84], [3.83, 5.17, 9.86], [6.99, 0.93, 10.09], [1.7, 4.38, 10.24], [8.32, 6.6, 10.47], [8.81, 10.0, 10.41], [7.95, 2.84, 10.59], [5.65, 8.83, 10.64], [3.97, 2.03, 11.02], [1.33, 8.31, 11.57], [9.69, 2.36, 11.84], [7.35, 9.34, 11.91], [6.57, 3.61, 12.09], [6.95, 0.13, 12.1], [3.65, 11.07, 12.23], [8.29, 7.41, 12.44], [1.54, 11.88, 12.51], [5.14, 6.48, 12.8], [8.66, 1.06, 13.23], [1.96, 5.66, 13.42], [6.59, 1.92, 13.45], [3.25, 12.89, 13.52], [3.72, 9.43, 13.65], [2.86, 3.7, 13.79], [0.6, 10.6, 13.94], [8.87, 4.54, 14.21], [6.34, 11.03, 14.76], [4.63, 4.1, 15.03], [2.36, 10.2, 15.18], [1.5, 2.93, 15.32], [1.98, 6.39, 15.45], [8.62, 8.42, 15.52], [3.27, 12.17, 15.55], [6.5, 7.6, 15.77], [0.1, 0.0, 16.12], [3.69, 5.39, 16.47], [6.92, 0.83, 16.69], [1.57, 4.57, 16.72], [8.21, 6.6, 16.79], [8.69, 10.06, 16.92], [7.83, 2.8, 17.06], [5.57, 8.89, 17.21], [3.85, 1.96, 17.48], [1.32, 8.46, 18.03], [9.59, 2.39, 18.3], [7.33, 9.29, 18.45], [6.47, 3.56, 18.59], [6.94, 0.11, 18.72], [3.6, 11.07, 18.79], [8.24, 7.32, 18.82], [1.48, 11.89, 19.04], [5.07, 6.5, 19.39], [8.66, 1.1, 19.74], [1.9, 5.67, 19.96], [6.54, 1.92, 19.99], [3.2, 12.89, 20.06], [3.67, 9.43, 20.19], [2.81, 3.7, 20.33], [0.55, 10.6, 20.48], [8.82, 4.54, 20.75], [6.29, 11.03, 21.3], [4.57, 4.1, 21.57], [2.31, 10.2, 21.72], [1.45, 2.93, 21.86], [1.93, 6.37, 22.0], [8.67, 8.37, 22.02], [3.21, 12.17, 22.08], [6.6, 7.5, 22.25], [0.0, 0.02, 22.7], [3.65, 5.38, 23.04], [6.81, 0.86, 23.18], [1.52, 4.56, 23.29], [8.3, 6.58, 23.37], [8.66, 10.07, 23.36], [7.78, 2.79, 23.65], [5.56, 8.74, 23.68], [3.82, 1.82, 23.96], [1.29, 8.51, 24.41], [9.41, 2.26, 24.99], [7.32, 9.28, 24.89], [6.3, 3.56, 25.08], [6.62, 0.14, 25.2], [3.25, 11.46, 25.16], [8.28, 7.36, 25.37], [1.05, 11.77, 25.69], [5.31, 6.46, 26.03], [8.32, 1.05, 26.39], [6.29, 1.96, 26.52], [2.61, 12.93, 26.72], [3.84, 9.62, 26.22], [0.45, 10.18, 27.01], [6.67, 11.08, 27.73], [2.4, 9.69, 27.83], [3.29, 11.6, 28.35], [8.81, 3.22, 50.74], [8.21, 5.19, 49.28], [0.33, 4.8, 47.83], [8.79, 3.29, 44.84], [8.18, 5.26, 43.39], [0.31, 4.87, 41.93], [8.79, 3.29, 38.94], [8.18, 5.26, 37.49], [0.31, 4.87, 36.03], [8.8, 3.35, 33.01], [8.17, 5.32, 31.55], [0.3, 4.95, 30.07], [1.55, 0.86, 50.74], [0.94, 2.83, 49.28], [3.06, 2.44, 47.83], [1.53, 0.93, 44.84], [0.92, 2.9, 43.39], [3.03, 2.5, 41.93], [1.53, 0.93, 38.94], [0.92, 2.9, 37.49], [3.03, 2.5, 36.03], [1.55, 1.0, 33.02], [0.92, 2.98, 31.53], [3.05, 2.56, 30.06], [5.18, 2.04, 50.74], [4.58, 4.01, 49.28], [6.69, 3.62, 47.83], [5.16, 2.11, 44.84], [4.55, 4.08, 43.39], [6.66, 3.68, 41.93], [5.16, 2.11, 38.94], [4.55, 4.08, 37.49], [6.66, 3.68, 36.03], [5.17, 2.23, 33.03], [4.54, 4.18, 31.49], [6.67, 3.77, 30.04], [0.64, 10.31, 50.74], [0.04, 12.28, 49.28], [2.15, 11.89, 47.83], [0.62, 10.38, 44.84], [0.01, 12.35, 43.39], [2.12, 11.95, 41.93], [0.62, 10.38, 38.94], [0.01, 12.35, 37.49], [2.12, 11.95, 36.03], [0.62, 10.5, 33.13], [9.8, 12.49, 31.84], [2.18, 12.12, 30.12], [4.28, 11.49, 50.74], [3.67, 0.47, 49.28], [5.78, 0.07, 47.83], [4.25, 11.56, 44.84], [3.64, 0.54, 43.39], [5.76, 0.14, 41.93], [4.25, 11.56, 38.94], [3.64, 0.54, 37.49], [5.76, 0.14, 36.03], [4.18, 11.66, 33.11], [3.71, 0.69, 31.64], [5.82, 0.18, 30.19], [7.91, 12.67, 50.74], [7.3, 1.65, 49.28], [9.41, 1.26, 47.83], [7.88, 12.74, 44.84], [7.27, 1.72, 43.39], [9.39, 1.32, 41.93], [7.88, 12.74, 38.94], [7.27, 1.72, 37.49], [9.39, 1.32, 36.03], [7.78, 12.89, 33.21], [7.28, 1.85, 31.59], [9.38, 1.31, 30.14], [9.72, 6.76, 50.74], [9.11, 8.73, 49.28], [1.24, 8.34, 47.83], [9.7, 6.84, 44.84], [9.09, 8.8, 43.39], [1.22, 8.41, 41.93], [9.7, 6.84, 38.94], [9.09, 8.8, 37.49], [1.22, 8.41, 36.03], [9.65, 6.8, 33.11], [9.04, 8.82, 31.77], [1.09, 8.51, 30.28], [3.37, 7.95, 50.74], [2.76, 9.92, 49.28], [4.87, 9.52, 47.83], [3.34, 8.02, 44.84], [2.73, 9.99, 43.39], [4.85, 9.59, 41.93], [3.34, 8.02, 38.94], [2.73, 9.99, 37.49], [4.85, 9.59, 36.03], [3.33, 8.03, 33.07], [2.7, 10.02, 31.71], [4.9, 9.69, 30.23], [7.0, 9.13, 50.74], [6.39, 11.1, 49.28], [8.5, 10.71, 47.83], [6.97, 9.2, 44.84], [6.36, 11.17, 43.39], [8.48, 10.77, 41.93], [6.97, 9.2, 38.94], [6.36, 11.17, 37.49], [8.48, 10.77, 36.03], [6.94, 9.21, 33.17], [6.34, 11.24, 31.83], [8.44, 10.85, 30.32], [2.46, 4.4, 50.74], [1.85, 6.37, 49.28], [3.97, 5.98, 47.83], [2.44, 4.47, 44.84], [1.83, 6.44, 43.39], [3.94, 6.05, 41.93], [2.44, 4.47, 38.94], [1.83, 6.44, 37.49], [3.94, 6.05, 36.03], [2.46, 4.51, 32.99], [1.77, 6.49, 31.62], [3.91, 6.19, 30.05], [6.09, 5.58, 50.74], [5.48, 7.55, 49.28], [7.6, 7.16, 47.83], [6.07, 5.66, 44.84], [5.46, 7.62, 43.39], [7.57, 7.23, 41.93], [6.07, 5.66, 38.94], [5.46, 7.62, 37.49], [7.57, 7.23, 36.03], [6.05, 5.66, 33.01], [5.45, 7.65, 31.63], [7.55, 7.35, 30.13]], "relaxed_positions_A": [[2.06, 5.46, 6.86], [2.89, 3.46, 7.24], [9.08, 4.78, 8.08], [4.71, 3.88, 8.39], [1.55, 2.73, 8.83], [2.1, 6.17, 8.88], [8.72, 8.34, 9.06], [6.65, 7.5, 9.28], [9.95, 12.92, 9.84], [3.83, 5.17, 9.86], [6.99, 0.93, 10.09], [1.7, 4.38, 10.24], [8.32, 6.6, 10.47], [8.81, 10.0, 10.41], [7.95, 2.84, 10.59], [5.65, 8.83, 10.64], [3.97, 2.03, 11.02], [1.33, 8.31, 11.57], [9.69, 2.36, 11.84], [7.35, 9.34, 11.91], [6.57, 3.61, 12.09], [6.95, 0.13, 12.1], [3.65, 11.07, 12.23], [8.29, 7.41, 12.44], [1.54, 11.88, 12.51], [5.14, 6.48, 12.8], [8.66, 1.06, 13.23], [1.96, 5.66, 13.42], [6.59, 1.92, 13.45], [3.25, 12.89, 13.52], [3.72, 9.43, 13.65], [2.86, 3.7, 13.79], [0.6, 10.6, 13.94], [8.87, 4.54, 14.21], [6.34, 11.03, 14.76], [4.63, 4.1, 15.03], [2.36, 10.2, 15.18], [1.5, 2.93, 15.32], [1.98, 6.39, 15.45], [8.62, 8.42, 15.52], [3.27, 12.17, 15.55], [6.5, 7.6, 15.77], [0.1, 0.0, 16.12], [3.69, 5.39, 16.47], [6.92, 0.83, 16.69], [1.57, 4.57, 16.72], [8.21, 6.6, 16.79], [8.69, 10.06, 16.92], [7.83, 2.8, 17.06], [5.57, 8.89, 17.21], [3.85, 1.96, 17.48], [1.32, 8.46, 18.03], [9.59, 2.39, 18.3], [7.33, 9.29, 18.45], [6.47, 3.56, 18.59], [6.94, 0.11, 18.72], [3.6, 11.07, 18.79], [8.24, 7.32, 18.82], [1.48, 11.89, 19.04], [5.07, 6.5, 19.39], [8.66, 1.1, 19.74], [1.9, 5.67, 19.96], [6.54, 1.92, 19.99], [3.2, 12.89, 20.06], [3.67, 9.43, 20.19], [2.81, 3.7, 20.33], [0.55, 10.6, 20.48], [8.82, 4.54, 20.75], [6.29, 11.03, 21.3], [4.57, 4.1, 21.57], [2.31, 10.2, 21.72], [1.45, 2.93, 21.86], [1.94, 6.38, 21.99], [8.62, 8.34, 22.02], [3.21, 12.17, 22.09], [6.52, 7.53, 22.31], [0.02, 0.02, 22.7], [3.65, 5.39, 23.03], [6.84, 0.84, 23.17], [1.53, 4.56, 23.29], [8.23, 6.57, 23.39], [8.69, 10.06, 23.34], [7.79, 2.79, 23.66], [5.58, 8.83, 23.74], [3.89, 1.85, 23.92], [1.25, 8.44, 24.44], [9.41, 2.26, 25.01], [7.37, 9.3, 24.91], [6.33, 3.58, 25.1], [6.63, 0.11, 25.17], [3.32, 11.21, 25.09], [8.26, 7.36, 25.4], [1.12, 11.66, 25.62], [5.27, 6.46, 25.93], [8.31, 1.02, 26.39], [6.28, 1.96, 26.5], [2.76, 12.85, 26.5], [3.8, 9.46, 26.37], [0.47, 10.23, 27.07], [6.76, 11.08, 27.69], [2.4, 9.79, 27.97], [3.34, 11.73, 28.32], [8.85, 3.2, 50.82], [8.24, 5.17, 49.37], [0.37, 4.78, 47.91], [8.82, 3.27, 44.93], [8.21, 5.24, 43.47], [0.34, 4.85, 42.02], [8.82, 3.27, 39.03], [8.21, 5.24, 37.57], [0.34, 4.85, 36.12], [8.83, 3.32, 33.09], [8.21, 5.3, 31.64], [0.33, 4.87, 30.17], [1.58, 0.84, 50.82], [0.98, 2.81, 49.37], [3.09, 2.42, 47.91], [1.56, 0.91, 44.93], [0.95, 2.88, 43.47], [3.06, 2.48, 42.02], [1.56, 0.91, 39.03], [0.95, 2.88, 37.57], [3.06, 2.48, 36.12], [1.62, 0.94, 33.01], [0.98, 2.94, 31.6], [3.14, 2.66, 30.11], [5.22, 2.02, 50.82], [4.61, 3.99, 49.37], [6.72, 3.6, 47.91], [5.19, 2.09, 44.93], [4.58, 4.06, 43.47], [6.7, 3.67, 42.02], [5.19, 2.09, 39.03], [4.58, 4.06, 37.57], [6.7, 3.67, 36.12], [5.2, 2.2, 33.03], [4.59, 4.19, 31.56], [6.72, 3.77, 30.13], [0.68, 10.29, 50.82], [0.07, 12.26, 49.37], [2.18, 11.87, 47.91], [0.65, 10.36, 44.93], [0.04, 12.33, 43.47], [2.16, 11.93, 42.02], [0.65, 10.36, 39.03], [0.04, 12.33, 37.57], [2.16, 11.93, 36.12], [0.56, 10.41, 33.14], [9.88, 12.41, 31.84], [2.17, 12.56, 29.86], [4.31, 11.47, 50.82], [3.7, 0.45, 49.37], [5.81, 0.06, 47.91], [4.28, 11.54, 44.93], [3.67, 0.52, 43.47], [5.79, 0.12, 42.02], [4.28, 11.54, 39.03], [3.67, 0.52, 37.57], [5.79, 0.12, 36.12], [4.32, 11.7, 33.04], [3.79, 0.65, 31.55], [5.93, 0.21, 30.14], [7.94, 12.65, 50.82], [7.33, 1.63, 49.37], [9.45, 1.24, 47.91], [7.91, 12.72, 44.93], [7.31, 1.7, 43.47], [9.42, 1.3, 42.02], [7.91, 12.72, 39.03], [7.31, 1.7, 37.57], [9.42, 1.3, 36.12], [7.85, 12.85, 33.2], [7.33, 1.82, 31.62], [9.41, 1.32, 30.21], [9.75, 6.75, 50.82], [9.15, 8.71, 49.37], [1.28, 8.32, 47.91], [9.73, 6.82, 44.93], [9.12, 8.78, 43.47], [1.25, 8.39, 42.02], [9.73, 6.82, 39.03], [9.12, 8.78, 37.57], [1.25, 8.39, 36.12], [9.68, 6.78, 33.19], [9.06, 8.78, 31.79], [0.87, 8.23, 30.18], [3.4, 7.93, 50.82], [2.79, 9.9, 49.37], [4.91, 9.51, 47.91], [3.38, 8.0, 44.93], [2.77, 9.97, 43.47], [4.88, 9.57, 42.02], [3.38, 8.0, 39.03], [2.77, 9.97, 37.57], [4.88, 9.57, 36.12], [3.35, 8.03, 33.05], [2.69, 10.02, 31.48], [5.21, 9.69, 30.12], [7.03, 9.11, 50.82], [6.42, 11.08, 49.37], [8.54, 10.69, 47.91], [7.01, 9.18, 44.93], [6.4, 11.15, 43.47], [8.51, 10.75, 42.02], [7.01, 9.18, 39.03], [6.4, 11.15, 37.57], [8.51, 10.75, 36.12], [6.97, 9.21, 33.18], [6.4, 11.22, 31.76], [8.53, 10.84, 30.31], [2.49, 4.38, 50.82], [1.89, 6.35, 49.37], [4.0, 5.96, 47.91], [2.47, 4.45, 44.93], [1.86, 6.42, 43.47], [3.97, 6.03, 42.02], [2.47, 4.45, 39.03], [1.86, 6.42, 37.57], [3.97, 6.03, 36.12], [2.48, 4.5, 33.06], [1.8, 6.48, 31.67], [3.94, 6.19, 30.1], [6.12, 5.56, 50.82], [5.52, 7.53, 49.37], [7.63, 7.14, 47.91], [6.1, 5.64, 44.93], [5.49, 7.6, 43.47], [7.6, 7.21, 42.02], [6.1, 5.64, 39.03], [5.49, 7.6, 37.57], [7.6, 7.21, 36.12], [6.06, 5.67, 33.07], [5.46, 7.68, 31.64], [7.54, 7.27, 30.22]], "largest_force_eV_per_A": 0.069}, "notes_on_the_results": {"warnings": ["Ba₃P₁₄'s bare levels, and so the dipole, are those of its partly filled plane, and may be far from a real surface's. So may the line-up, where the crystals hardly bond."]}, "run_times": ["structure search with the learned potential PET-MAD and D3 (234 atoms): 735 s on 16 vCPUs (AMD EPYC).", "r²SCAN+rVV10 potentials and edges of a bulk crystal in our DFT code, 2 runs (3 to 34 atoms): 4 to 13 s each on 16 vCPUs (AMD EPYC).", "HSE06 band edges of a bulk crystal in our DFT code (34 atoms): 10 s on 60 vCPUs (AMD EPYC).", "HSE06 band edges of a bulk crystal in our DFT code (3 atoms): 7 s on 16 vCPUs (Intel Xeon).", "r²SCAN+rVV10 relaxation of a slab in our DFT code, 3 runs (102 to 234 atoms): 80 to 2,430 s each on 16 vCPUs (AMD EPYC, Intel Xeon).", "r²SCAN+rVV10 single point of a slab in our DFT code, 3 runs (102 to 234 atoms): 49 to 227 s each on 16 vCPUs (AMD EPYC, Intel Xeon)."]}